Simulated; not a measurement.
{"series": "Adsorption of HCl on β-Ga₂O₃(010)", "what_changes": "how the surface is ended", "about": "These values are gathered from the members' own records, and the series may have further members that aren't given here. A pair of members is compared in the methods that have both. The methods disagree on it if two put it in opposite orders, each by more than any stated margin, and it's otherwise too close to tell if one is within that margin. Signs are counted likewise. A percentage is null where the mean size is within the margin. Agreement between methods doesn't show that they're right.", "quantities": [{"quantity": "adsorption energy, in eV", "methods_and_checks": ["Plane-wave PAW DFT, with one adsorbate in a periodic slab's cell. A learned potential proposed the poses, r²SCAN+rVV10 relaxed the best, and the other functionals took its lowest structure, which they relaxed again on metals and left as it was elsewhere, so another form may be lower in them. Each value is for the lowest structure found in which the adsorbate stays whole, counted from the clean slab and the free adsorbate, and is negative for binding. A member that reacted in every start, or in effect in its lowest structure, is missing. Reactions weren't searched for and no barrier was calculated, so a member with no remark on a lower product may be only metastable too. Members can also differ in their cell, as each one's coverage shows, and unlike surfaces in their slab's thickness and in how fully they're ended."], "members": [{"member": "bare β-Ga₂O₃(010)", "note": "0.7 per nm²; Cl partly bonded to the surface's Ga at 2.72 Å; counted from a metastable form of the clean slab; the search also met a lower product of a reaction, at -2.92 eV in r²SCAN+rVV10; its class is unchecked against measurements", "r²SCAN+rVV10": -0.39, "rev-vdW-DF2": -0.29, "RPBE-D3": -0.21, "HSE06-D3": -0.33, "ωB97M-V": -0.35}, {"member": "fluorinated β-Ga₂O₃(010), with 2.9 terminal F and 8.7 bridging F per nm²", "note": "0.7 per nm²; Cl bonded to the surface's Ga at 2.32 Å, hydrogen-bonded, with 1 Cl–H bond much stretched; counted from a metastable form of the clean slab; its class is unchecked against measurements; its own record has a doubt", "r²SCAN+rVV10": -1.05, "rev-vdW-DF2": -0.88, "RPBE-D3": -0.67, "HSE06-D3": -0.96, "ωB97M-V": -0.87}, {"member": "hydroxylated β-Ga₂O₃(010), with 5.8 terminal OH and 5.8 bridging OH per nm²", "note": "0.7 per nm²; hydrogen-bonded; counted from a metastable form of the clean slab; the search also met a lower product of a reaction, at -1.44 eV in r²SCAN+rVV10; its class is unchecked against measurements", "r²SCAN+rVV10": -0.54, "rev-vdW-DF2": -0.48, "RPBE-D3": -0.48, "HSE06-D3": -0.53, "ωB97M-V": -0.41}], "agreement": {"margin": 0.05, "all methods": {"on_each_member's_sign": {"agree": 3, "disagree": 0}, "on_each_pair's_order": {"agree": 3, "disagree": 0}}, "rev-vdW-DF2 against r²SCAN+rVV10": {"on_each_member's_sign": {"agree": 3, "disagree": 0}, "on_each_pair's_order": {"agree": 3, "disagree": 0}, "mean_difference": 0.11, "mean_absolute_difference_as_percent_of_the_mean_size": 16.7, "mean_absolute_difference_in_changes_between_members_as_percent_of_their_mean_size": 16.7}, "RPBE-D3 against r²SCAN+rVV10": {"on_each_member's_sign": {"agree": 3, "disagree": 0}, "on_each_pair's_order": {"agree": 3, "disagree": 0}, "mean_difference": 0.207, "mean_absolute_difference_as_percent_of_the_mean_size": 31.3, "mean_absolute_difference_in_changes_between_members_as_percent_of_their_mean_size": 48.5}, "HSE06-D3 against r²SCAN+rVV10": {"on_each_member's_sign": {"agree": 3, "disagree": 0}, "on_each_pair's_order": {"agree": 3, "disagree": 0}, "mean_difference": 0.0533, "mean_absolute_difference_as_percent_of_the_mean_size": 8.1, "mean_absolute_difference_in_changes_between_members_as_percent_of_their_mean_size": 12.1}, "ωB97M-V against r²SCAN+rVV10": {"on_each_member's_sign": {"agree": 3, "disagree": 0}, "on_each_pair's_order": {"agree": 3, "disagree": 0}, "mean_difference": 0.117, "mean_absolute_difference_as_percent_of_the_mean_size": 17.7, "mean_absolute_difference_in_changes_between_members_as_percent_of_their_mean_size": 21.2}}}]}